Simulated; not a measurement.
{"series": "Pairs of In on a site of Sn with a defect on a site of Sn in rutile SnO2, at the charge -2", "what_changes": "the partner", "about": "These values are gathered from the members' own records, and the series may have further members that aren't given here. A pair of members is compared in the methods that have both. The methods disagree on it if two put it in opposite orders, each by more than any stated margin, and it's otherwise too close to tell if one is within that margin. Signs are counted likewise. A percentage is null where the mean size is within the margin. Agreement between methods doesn't show that they're right.", "quantities": [{"quantity": "the relaxation volume with the Fermi level tied to the valence band's edge, in Å³", "methods_and_checks": ["Plane-wave PAW DFT, from supercells' stresses, with each method on its own lattice. Against measurements, and as a share of their mean size, HSE06 missed the volumes of 12 dopants in Si, Ge, GaAs and diamond by 20% on average, the pressure shifts of 16 levels in Si, Ge, GaAs and InP by 19%, and the traceless dipoles of 6 defects in Si and diamond by 26%, with every clear sign right. Most of those levels' shifts are largely the band's own. No other host was checked, and so no oxide or nitride."], "members": [{"member": "Al on a site of Sn", "note": "In the search this pair lay above its separated parts at every Fermi level, so it isn't bound, and would last only while they can't move.", "HSE06": -2.2, "DD-r²SCAN": -2.1, "r²SCAN": -2.5}, {"member": "Ga on a site of Sn", "note": "In the search this pair lay above its separated parts at every Fermi level, so it isn't bound, and would last only while they can't move.", "HSE06": 1.3, "DD-r²SCAN": 1.1, "r²SCAN": 1.0}, {"member": "In on a site of Sn", "note": "In the search this pair lay above its separated parts at every Fermi level, so it isn't bound, and would last only while they can't move.", "HSE06": 10.2, "DD-r²SCAN": 9.9, "r²SCAN": 10.1, "HSEsol": 9.6}], "agreement": {"margin": 0.7, "all methods": {"on_each_member's_sign": {"agree": 3, "disagree": 0}, "on_each_pair's_order": {"agree": 3, "disagree": 0}}, "DD-r²SCAN against HSE06": {"on_each_member's_sign": {"agree": 3, "disagree": 0}, "on_each_pair's_order": {"agree": 3, "disagree": 0}, "mean_difference": -0.133, "mean_absolute_difference_as_percent_of_the_mean_size": 4.4, "mean_absolute_difference_in_changes_between_members_as_percent_of_their_mean_size": 3.2}, "r²SCAN against HSE06": {"on_each_member's_sign": {"agree": 3, "disagree": 0}, "on_each_pair's_order": {"agree": 3, "disagree": 0}, "mean_difference": -0.233, "mean_absolute_difference_as_percent_of_the_mean_size": 5.1, "mean_absolute_difference_in_changes_between_members_as_percent_of_their_mean_size": 1.6}}}]}